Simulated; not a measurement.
{"property": "how strain changes a point defect's energies", "host": "bixbyite In2O3", "formula": "In2O3", "defect": "N on a site of O paired with Zn on a site of In", "symbol": "N_O–Zn_In", "method": "Plane-wave PAW DFT, in a supercell of 160 sites with one k-point away from Γ, Gaussian smearing of 0.01 eV and no symmetry, at 0 K and without vibrations, dispersion or spin–orbit coupling. Each charge starts from its own lowest site, structure and spin, which a search of many sites, rebonded shapes and random moves had found in r²SCAN and HSE06, without strain and with an older build. HSE06 relaxed the atoms to 0.005 eV/Å without strain, and to 0.01 at each strain of the series. DD-r²SCAN and r²SCAN each moved the atoms again, without strain. Each method has its own lattice and elastic constants, and its cutoff's middle is 510 eV in HSE06, 570 eV in DD-r²SCAN and 570 eV in r²SCAN. DD-r²SCAN is a dielectric-dependent global hybrid on r²SCAN, whose 23.2% of exact exchange is the inverse of r²SCAN's optical permittivity. Each relaxed cell was searched for lower electronic states, with an open shell's net spin held. A strained one starts from the unstrained structure and magnetic order, so another form may come lower under strain. Dipoles come from the stress less the perfect supercell's, averaged over the defect's own symmetry. Charged formation energies have Kumagai and Oba's correction, with r²SCAN's static permittivity and its slope in the strain. Their dipoles take the band edge's own slope, in place of the program's estimated offset.", "known_error": "Against measurements, and as a share of their mean size, HSE06 missed the volumes of 12 dopants in Si, Ge, GaAs and diamond by 20% on average, the pressure shifts of 16 levels in Si, Ge, GaAs and InP by 19%, and the traceless dipoles of 6 defects in Si and diamond by 26%, with every clear sign right. Most of those levels' shifts are largely the band's own. No other host was checked, and so no oxide or nitride.", "definitions": "Strain and stress are positive in tension. The conventional cell's a lies along x and its b in the plane of x and y, and tensors are listed as xx, yy, zz, yz, xz and xy. The elastic dipole is minus the formation energy's slope in the strain, with the atoms' chemical potentials fixed. The relaxation volume is that energy's slope in the pressure, where 1 Å³ is 6.24 meV/GPa. It's the crystal's change of volume at a fixed number of sites. An atom's listed neighbours are only its nearest, and may leave out bonds that are over about a tenth longer. A charged defect's values depend on where its electrons go, and have the Fermi level tied to the valence band's top unless they name the conduction band. Where a strain splits either edge, dipoles and slopes take its mean, while the series takes the highest valence state and the lowest conduction one. Under biaxial strain the crystal is a film on the named plane with a free face, and under uniaxial stress a bar along the named direction with free sides, both by linear elasticity. Slopes are for the printed orientation under each equivalent plane or direction. The series takes at each sign the one that lowers the energy most, as if the defect could turn. Each charge is oriented and turned by itself, so the difference of two charges' printed slopes needn't be a level's. The values hold only for the printed form and its copies under the host's symmetry. Any form on an unlike site or along an unlike bond wasn't strained, though it can lie close in energy and have slopes of the other sign.", "notes": ["By the search it can also take the charge -1 and +1, at which it wasn't strained.", "All the methods share a supercell and k-point that needn't have the host's symmetry. Where an unpaired electron has nearly equal orbitals to choose from, that can pick one or turn the dipole.", "In HSE06 the correction for the charge's images gives +6 Å³ of the relaxation volume of the charge +4, which is less sure for that."], "host_crystal": {"space_group": "Ia-3", "a_b_c_Å": {"HSE06": [10.139, 10.139, 10.139], "DD-r²SCAN": [10.079, 10.079, 10.079], "r²SCAN": [10.157, 10.157, 10.157]}, "volume_per_atom_Å3": {"HSE06": 13.03, "DD-r²SCAN": 12.8, "r²SCAN": 13.1}, "bulk_modulus_GPa": {"HSE06": 171, "DD-r²SCAN": 186, "r²SCAN": 169}, "elastic_constants_in_HSE06_GPa": {"C11": 260, "C12": 127, "C44": 67}, "band_gap_eV": {"HSE06": 2.64, "DD-r²SCAN": 3.67, "r²SCAN": 1.67}, "gap_under_pressure_meV_per_GPa": {"HSE06": 37.1, "DD-r²SCAN": 35.6, "r²SCAN": 33.7}, "dipole_to_add_per_unit_charge_for_the_conduction_band_in_HSE06_eV": [6.3, 6.3, 6.3, 0.0, 0.0, 0.0]}, "states": [{"charge": 4, "net_spin_μB": 0, "structure_in_HSE06": {"point_group_within_0.1_Å": "1", "in_words": "One Zn lies between the sites, with 3 O at 1.90 to 1.97 Å and 1 N at 2.02 Å. One N lies between the sites, with 2 O at 1.23 Å and 1 Zn at 2.02 Å. A site of In, which in the perfect crystal has 6 neighbours at a mean 2.19 Å, is empty, with 2 O at 1.95 Å and 3 O at 2.23 to 2.33 Å from its middle. A site of O, which in the perfect crystal has 4 neighbours at a mean 2.18 Å, is empty, with 3 In at 2.33 to 2.42 Å from its middle. The host's other largest moves are O by 0.46 Å and O by 0.41 Å.", "nearest_atoms_Å": ["Zn 0.53 -0.43 -0.79", "N 0.27 -0.23 1.21", "O -0.42 -1.05 1.80", "O 1.16 0.35 1.83", "O -0.87 -1.70 -1.07", "O 1.55 1.15 -1.04", "O 2.03 -1.71 -0.73", "In -2.24 2.68 0.62", "In 0.15 2.30 -2.13", "In -2.25 -0.48 -2.18"]}, "Bader_charges_and_volumes_in_HSE06": "Zn +1.28 e and 10.0 Å³; N +0.54 e and 8.7 Å³; the perfect host's In +1.97 e and 12.1 Å³; the perfect host's O -1.32 e and 13.6 Å³", "elastic_dipole_eV": {"HSE06": [17.0, 17.0, 20.5, 2.0, -0.4, -2.1], "DD-r²SCAN": [17.2, 17.0, 19.9, 1.7, -0.1, -2.0], "r²SCAN": [16.3, 16.1, 19.9, 1.5, -0.3, -1.8]}, "relaxation_volume_Å3": {"HSE06": 17.0, "DD-r²SCAN": 15.6, "r²SCAN": 16.5}, "relaxation_volume_with_the_Fermi_level_at_the_conduction_band_Å3": {"HSE06": 40.8, "DD-r²SCAN": 38.3, "r²SCAN": 38.2}, "slopes_of_the_formation_energy": {"meV_per_%_of_biaxial_strain": {"(0 0 1)": {"HSE06": -139, "DD-r²SCAN": -141, "r²SCAN": -125}, "(0 1 0), (1 0 0)": {"HSE06": -210, "DD-r²SCAN": -198, "r²SCAN": -199}}, "meV_per_%_of_strain_under_uniaxial_stress": {"[1 1 0]": {"HSE06": -20, "DD-r²SCAN": -22, "r²SCAN": -19}, "[1 -1 0]": {"HSE06": -74, "DD-r²SCAN": -75, "r²SCAN": -66}, "[1 0 -1]": {"HSE06": -76, "DD-r²SCAN": -70, "r²SCAN": -72}, "[1 0 1]": {"HSE06": -65, "DD-r²SCAN": -67, "r²SCAN": -65}, "[0 1 -1]": {"HSE06": -44, "DD-r²SCAN": -45, "r²SCAN": -47}, "[0 1 1]": {"HSE06": -97, "DD-r²SCAN": -90, "r²SCAN": -87}}}}, {"charge": 3, "net_spin_μB": 1, "structure_in_HSE06": {"point_group_within_0.04_Å": "1", "in_words": "One Zn has 3 O at 1.93 to 1.96 Å and 1 N at 1.93 Å, and lies 0.79 Å from a site of In, which in the perfect crystal has 6 neighbours at a mean 2.19 Å. One N lies between the sites, with 2 O at 1.32 Å and 1 Zn at 1.93 Å. A site of O, which in the perfect crystal has 4 neighbours at a mean 2.18 Å, is empty, with 1 Zn at 2.29 Å and 3 In at 2.31 to 2.42 Å from its middle. The host's other largest moves are O by 0.44 Å and O by 0.39 Å. The largest moments, in μB, are 0.52 on N, 0.17 on O and 0.16 on O.", "nearest_atoms_Å": ["Zn 0.73 -0.62 -0.61", "N 0.30 -0.23 1.23", "O -0.35 -1.19 1.86", "O 1.32 0.29 1.90", "O -0.68 -1.84 -1.11", "O 1.71 0.96 -1.09", "O 2.21 -1.89 -0.79", "In -2.07 2.51 0.59", "In 0.32 2.12 -2.17", "In -2.07 -0.64 -2.22"]}, "Bader_charges_and_volumes_in_HSE06": "Zn +1.28 e and 10.2 Å³; N +0.19 e and 10.0 Å³", "elastic_dipole_eV": {"HSE06": [10.3, 9.7, 16.1, 2.2, -1.2, -2.0], "DD-r²SCAN": [10.2, 9.4, 15.5, 1.9, -1.1, -2.0], "r²SCAN": [9.7, 9.0, 15.1, 1.8, -1.2, -1.8]}, "relaxation_volume_Å3": {"HSE06": 11.3, "DD-r²SCAN": 10.1, "r²SCAN": 10.7}, "relaxation_volume_with_the_Fermi_level_at_the_conduction_band_Å3": {"HSE06": 29.1, "DD-r²SCAN": 27.2, "r²SCAN": 26.9}, "slopes_of_the_formation_energy": {"meV_per_%_of_biaxial_strain": {"(0 0 1)": {"HSE06": -44, "DD-r²SCAN": -40, "r²SCAN": -37}, "(0 1 0)": {"HSE06": -169, "DD-r²SCAN": -162, "r²SCAN": -158}, "(1 0 0)": {"HSE06": -157, "DD-r²SCAN": -146, "r²SCAN": -144}}, "meV_per_%_of_strain_under_uniaxial_stress": {"[1 1 0]": {"HSE06": 12, "DD-r²SCAN": 13, "r²SCAN": 12}, "[1 -1 0]": {"HSE06": -42, "DD-r²SCAN": -41, "r²SCAN": -37}, "[1 0 -1]": {"HSE06": -74, "DD-r²SCAN": -70, "r²SCAN": -69}, "[1 0 1]": {"HSE06": -41, "DD-r²SCAN": -41, "r²SCAN": -38}, "[0 1 -1]": {"HSE06": -24, "DD-r²SCAN": -25, "r²SCAN": -25}, "[0 1 1]": {"HSE06": -82, "DD-r²SCAN": -75, "r²SCAN": -72}}}}, {"charge": 2, "net_spin_μB": 2, "structure_in_HSE06": {"point_group_within_0.04_Å": "1", "in_words": "One Zn has 4 O at 1.98 to 2.09 Å and 1 N at 2.20 Å, and lies 0.52 Å from a site of In, which in the perfect crystal has 6 neighbours at a mean 2.19 Å. One N has 1 O at 1.24 Å, and lies 0.96 Å from a site of O, which in the perfect crystal has 4 neighbours at a mean 2.18 Å. The host's other largest moves are O by 0.80 Å. The largest moments, in μB, are 1.08 on N and 0.59 on O.", "nearest_atoms_Å": ["N 0.18 0.17 1.07", "Zn -0.18 -0.17 -1.07", "O -0.73 -0.67 1.21", "O -1.41 -1.61 -1.68", "O 1.02 1.26 -1.72", "O -1.78 1.15 -1.37", "O 1.38 -1.52 -1.38"]}, "Bader_charges_and_volumes_in_HSE06": "Zn +1.35 e and 9.4 Å³; N -0.14 e and 12.8 Å³", "elastic_dipole_eV": {"HSE06": [3.7, 4.0, 9.2, -0.6, -0.9, -2.3], "DD-r²SCAN": [3.4, 3.6, 8.8, -0.3, -0.5, -2.4], "r²SCAN": [3.3, 3.4, 8.6, -0.8, -1.1, -2.2]}, "relaxation_volume_Å3": {"HSE06": 5.3, "DD-r²SCAN": 4.6, "r²SCAN": 4.8}, "relaxation_volume_with_the_Fermi_level_at_the_conduction_band_Å3": {"HSE06": 17.2, "DD-r²SCAN": 16.0, "r²SCAN": 15.6}, "slopes_of_the_formation_energy": {"meV_per_%_of_biaxial_strain": {"(0 0 1)": {"HSE06": 13, "DD-r²SCAN": 19, "r²SCAN": 18}, "(0 1 0)": {"HSE06": -91, "DD-r²SCAN": -86, "r²SCAN": -85}, "(1 0 0)": {"HSE06": -96, "DD-r²SCAN": -90, "r²SCAN": -86}}, "meV_per_%_of_strain_under_uniaxial_stress": {"[1 1 0]": {"HSE06": 35, "DD-r²SCAN": 38, "r²SCAN": 35}, "[1 -1 0]": {"HSE06": -26, "DD-r²SCAN": -25, "r²SCAN": -23}, "[1 0 -1]": {"HSE06": -42, "DD-r²SCAN": -36, "r²SCAN": -44}, "[1 0 1]": {"HSE06": -19, "DD-r²SCAN": -24, "r²SCAN": -14}, "[0 1 -1]": {"HSE06": -41, "DD-r²SCAN": -35, "r²SCAN": -40}, "[0 1 1]": {"HSE06": -24, "DD-r²SCAN": -27, "r²SCAN": -18}}}}], "levels": [{"transition": "(+4/+3)", "above_the_valence_band_eV": {"HSE06": 0.86, "DD-r²SCAN": 1.09, "r²SCAN": 0.14}, "growth_of_its_distance_from_the_valence_band_meV_per_GPa": {"HSE06": -36, "DD-r²SCAN": -34, "r²SCAN": -36}, "growth_of_its_distance_from_the_conduction_band_meV_per_GPa": {"HSE06": 73, "DD-r²SCAN": 70, "r²SCAN": 70}}, {"transition": "(+3/+2)", "notes": ["These charges' lowest forms are different centres, on unlike sites, along unlike axes or with their parts exchanged. So this level and its shifts hold only if the defect can move from one to the other."], "above_the_valence_band_eV": {"HSE06": 1.22, "DD-r²SCAN": 1.39, "r²SCAN": 0.31}, "growth_of_its_distance_from_the_valence_band_meV_per_GPa": {"HSE06": -37, "DD-r²SCAN": -35, "r²SCAN": -37}, "growth_of_its_distance_from_the_conduction_band_meV_per_GPa": {"HSE06": 74, "DD-r²SCAN": 70, "r²SCAN": 70}}], "agreement_of_the_methods": "Each of the defect's volumes and slopes has 3 methods. Of the 36 that aren't close to zero, they agree on every sign, and their range is a median 9% of the largest size. They agree on the order of the charges' volumes.", "series_in_HSE06": {"hydrostatic_pressure": {"volume_change_%": [-1.5, 0.0, 1.5], "pressure_GPa": [2.66, 0.0, -2.47], "band_gap_eV": [2.734, 2.637, 2.543], "charge_+4": {"change_in_formation_energy_meV": [263, 0, -272], "the_same_at_the_conduction_band_meV": [649, 0, -650], "mean_distance_from_Zn_to_its_3_nearest_O_Å": [1.92, 1.925, 1.931], "mean_distance_from_N_to_its_2_nearest_O_Å": [1.231, 1.231, 1.231]}, "charge_+3": {"change_in_formation_energy_meV": [174, 0, -184], "the_same_at_the_conduction_band_meV": [464, 0, -467], "mean_distance_from_Zn_to_its_3_nearest_O_Å": [1.93, 1.938, 1.946], "mean_distance_from_N_to_its_2_nearest_O_Å": [1.322, 1.322, 1.321]}, "charge_+2": {"change_in_formation_energy_meV": [80, 0, -88], "the_same_at_the_conduction_band_meV": [274, 0, -277], "mean_distance_from_Zn_to_its_4_nearest_O_Å": [2.026, 2.037, 2.049], "mean_distance_from_N_to_its_1_nearest_O_Å": [1.245, 1.244, 1.244]}, "(+4/+3)_above_the_valence_band_eV": [0.771, 0.859, 0.947], "(+3/+2)_between_different_centres_above_the_valence_band_eV": [1.13, 1.224, 1.319]}, "biaxial_strain_on_(0 0 1)_unless_another_is_named": {"strain_%": [-2.0, -1.0, 0.0, 1.0, 2.0], "stress_GPa": [-5.54, -2.7, 0.0, 2.56, 4.99], "volume_change_per_unit_strain": 1.02, "band_gap_eV": [2.72, 2.685, 2.637, 2.558, 2.467], "rise_of_the_valence_top_beyond_its_mean_slope_meV": [38, 15, 0, 13, 33], "charge_+4": {"plane": ["(0 0 1)", "(0 0 1)", null, "(0 1 0)", "(0 1 0)"], "change_in_formation_energy_meV": [368, 190, 0, -167, -344], "the_same_at_the_conduction_band_meV": [698, 380, 0, -485, -1025], "mean_distance_from_Zn_to_its_3_nearest_O_Å": [1.902, 1.913, 1.925, 1.925, 1.926], "mean_distance_from_N_to_its_2_nearest_O_Å": [1.228, 1.23, 1.231, 1.23, 1.23]}, "charge_+3": {"plane": ["(0 0 1)", "(0 0 1)", null, "(0 1 0)", "(0 1 0)"], "change_in_formation_energy_meV": [152, 80, 0, -141, -285], "the_same_at_the_conduction_band_meV": [400, 223, 0, -379, -797], "mean_distance_from_Zn_to_its_3_nearest_O_Å": [1.92, 1.929, 1.938, 1.942, 1.945], "mean_distance_from_N_to_its_2_nearest_O_Å": [1.319, 1.321, 1.322, 1.321, 1.319]}, "charge_+2": {"plane": ["(0 0 1)", "(0 0 1)", null, "(1 0 0)", "(1 0 0)"], "change_in_formation_energy_meV": [19, 11, 0, -78, -158], "the_same_at_the_conduction_band_meV": [184, 106, 0, -237, -499], "mean_distance_from_Zn_to_its_4_nearest_O_Å": [2.017, 2.027, 2.037, 2.045, 2.053], "mean_distance_from_N_to_its_1_nearest_O_Å": [1.244, 1.244, 1.244, 1.244, 1.243]}, "(+4/+3)_above_the_valence_band_eV": [0.643, 0.749, 0.859, 0.885, 0.917], "(+3/+2)_between_different_centres_above_the_valence_band_eV": [1.09, 1.155, 1.224, 1.287, 1.351]}, "uniaxial_stress_along_[1 1 0]_unless_another_is_named": {"strain_%": [-1.0, 0.0, 1.0], "stress_GPa": [-1.81, 0.0, 1.74], "volume_change_per_unit_strain": 0.35, "band_gap_eV": [2.654, 2.637, 2.612], "rise_of_the_valence_top_beyond_its_mean_slope_meV": [5, 0, 3], "charge_+4": {"direction": ["[1 1 0]", null, "[0 1 1]"], "change_in_formation_energy_meV": [37, 0, -89], "the_same_at_the_conduction_band_meV": [103, 0, -191], "mean_distance_from_Zn_to_its_3_nearest_O_Å": [1.92, 1.925, 1.924], "mean_distance_from_N_to_its_2_nearest_O_Å": [1.23, 1.231, 1.23]}, "charge_+3": {"direction": ["[1 1 0]", null, "[0 1 1]"], "change_in_formation_energy_meV": [1, 0, -76], "the_same_at_the_conduction_band_meV": [51, 0, -153], "mean_distance_from_Zn_to_its_3_nearest_O_Å": [1.934, 1.938, 1.938], "mean_distance_from_N_to_its_2_nearest_O_Å": [1.321, 1.322, 1.321]}, "charge_+2": {"direction": ["[1 1 0]", null, "[1 0 -1]"], "change_in_formation_energy_meV": [-26, 0, -40], "the_same_at_the_conduction_band_meV": [7, 0, -91], "mean_distance_from_Zn_to_its_4_nearest_O_Å": [2.036, 2.037, 2.04], "mean_distance_from_N_to_its_1_nearest_O_Å": [1.244, 1.244, 1.242]}, "(+4/+3)_above_the_valence_band_eV": [0.823, 0.859, 0.872], "(+3/+2)_between_different_centres_above_the_valence_band_eV": [1.197, 1.224, 1.26]}}, "run_times": ["HSE06 relaxation and search for lower states of the perfect supercell, in the DFT code (160 atoms): 33 s on one H200.", "HSE06 relaxation and search for lower states, in the DFT code, 3 runs (160 atoms): 36 to 42 s each on one H100.", "HSE06 relaxations and searches for lower states under strain of the perfect supercell, in the DFT code (160 atoms): 53 s on one H100.", "HSE06 relaxations and searches for lower states under strain of the perfect supercell, in the DFT code, 6 runs (160 atoms): 56 to 116 s each on one H200.", "HSE06 relaxations and searches for lower states under strain, in the DFT code, 3 runs (160 atoms): 215 to 242 s each on one H100.", "DD-r²SCAN relaxation and search for lower states of the perfect supercell, in the DFT code (160 atoms): 50 s on one H100.", "DD-r²SCAN relaxation and search for lower states, in the DFT code, 3 runs (160 atoms): 50 to 58 s each on one H100.", "r²SCAN relaxation and search for lower states of the perfect supercell, in the DFT code (160 atoms): 91 s on 16 vCPUs (AMD EPYC).", "r²SCAN relaxation and search for lower states, in the DFT code, 3 runs (160 atoms): 258 to 364 s each on 16 vCPUs (AMD EPYC 9755)."]}